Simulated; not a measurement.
{"series": "Ordered monolayers: R = dodecyl; Si(111), with one H on each top Si atom; 3.91 molecules per nm²", "what_changes": "the head", "about": "These values are gathered from the members' own records, and the series may have further members that aren't given here. A pair of members is compared in the methods that have both. The methods disagree on it if two put it in opposite orders, each by more than any stated margin, and it's otherwise too close to tell if one is within that margin. Signs are counted likewise. A percentage is null where the mean size is within the margin. Agreement between methods doesn't show that they're right.", "quantities": [{"quantity": "the energy of the equation, per molecule, in eV", "methods_and_checks": ["Plane-wave PAW DFT in VASP 6.6.1, at 0 K with no vibrations. rev-vdW-DF2 relaxed the structures, and r²SCAN+rVV10, optB88-vdW and BEEF-vdW are single points on those. These calculations missed our marks against measured monolayers, as their changes of work function are off by 69 to 87%, mostly too negative, and their energies are unchecked. A second, harder search of 55 random layers found a packing over 0.1 eV lower for 3 of them, by up to 0.3 eV (16%). It moved their changes of work function, which depend strongly on the packing, by about 0.14 eV (12%) on average, and by up to 1.6 eV."], "members": [{"member": "Si–H* + R–CH=CH₂ → Si–CH₂CH₂R*", "rev-vdW-DF2": -2.35, "r²SCAN+rVV10": -2.45, "optB88-vdW": -2.77, "BEEF-vdW": -1.73}, {"member": "Si–H* + R–C≡CH → Si–CH=CHR*", "rev-vdW-DF2": -2.99, "r²SCAN+rVV10": -3.07, "optB88-vdW": -3.39, "BEEF-vdW": -2.68}], "agreement": {"margin": 0.1, "all methods": {"on_each_member's_sign": {"agree": 2, "disagree": 0}, "on_each_pair's_order": {"agree": 1, "disagree": 0}}, "r²SCAN+rVV10 against rev-vdW-DF2": {"on_each_member's_sign": {"agree": 2, "disagree": 0}, "on_each_pair's_order": {"agree": 1, "disagree": 0}, "mean_difference": -0.09, "mean_absolute_difference_as_percent_of_the_mean_size": 3.4, "mean_absolute_difference_in_changes_between_members_as_percent_of_their_mean_size": 3.1}, "optB88-vdW against rev-vdW-DF2": {"on_each_member's_sign": {"agree": 2, "disagree": 0}, "on_each_pair's_order": {"agree": 1, "disagree": 0}, "mean_difference": -0.41, "mean_absolute_difference_as_percent_of_the_mean_size": 15.4, "mean_absolute_difference_in_changes_between_members_as_percent_of_their_mean_size": 3.1}, "BEEF-vdW against rev-vdW-DF2": {"on_each_member's_sign": {"agree": 2, "disagree": 0}, "on_each_pair's_order": {"agree": 1, "disagree": 0}, "mean_difference": 0.465, "mean_absolute_difference_as_percent_of_the_mean_size": 17.4, "mean_absolute_difference_in_changes_between_members_as_percent_of_their_mean_size": 48.4}}}, {"quantity": "the change of work function, in eV", "methods_and_checks": ["Plane-wave PAW DFT in VASP 6.6.1, at 0 K with no vibrations. rev-vdW-DF2 relaxed the structures, and r²SCAN+rVV10, optB88-vdW and BEEF-vdW are single points on those. These calculations missed our marks against measured monolayers, as their changes of work function are off by 69 to 87%, mostly too negative, and their energies are unchecked. A second, harder search of 55 random layers found a packing over 0.1 eV lower for 3 of them, by up to 0.3 eV (16%). It moved their changes of work function, which depend strongly on the packing, by about 0.14 eV (12%) on average, and by up to 1.6 eV."], "members": [{"member": "Si–H* + R–CH=CH₂ → Si–CH₂CH₂R*", "rev-vdW-DF2": -0.75, "r²SCAN+rVV10": -0.75, "optB88-vdW": -0.75, "BEEF-vdW": -0.75}, {"member": "Si–H* + R–C≡CH → Si–CH=CHR*", "rev-vdW-DF2": -0.98, "r²SCAN+rVV10": -0.99, "optB88-vdW": -0.97, "BEEF-vdW": -0.97}], "agreement": {"margin": 0.3, "all methods": {"on_each_member's_sign": {"agree": 2, "disagree": 0}, "on_each_pair's_order": {"agree": 0, "disagree": 0, "too_close_to_tell": 1}}, "r²SCAN+rVV10 against rev-vdW-DF2": {"on_each_member's_sign": {"agree": 2, "disagree": 0}, "on_each_pair's_order": {"agree": 0, "disagree": 0, "too_close_to_tell": 1}, "mean_difference": -0.005, "mean_absolute_difference_as_percent_of_the_mean_size": 0.6, "mean_absolute_difference_in_changes_between_members_as_percent_of_their_mean_size": null}, "optB88-vdW against rev-vdW-DF2": {"on_each_member's_sign": {"agree": 2, "disagree": 0}, "on_each_pair's_order": {"agree": 0, "disagree": 0, "too_close_to_tell": 1}, "mean_difference": 0.005, "mean_absolute_difference_as_percent_of_the_mean_size": 0.6, "mean_absolute_difference_in_changes_between_members_as_percent_of_their_mean_size": null}, "BEEF-vdW against rev-vdW-DF2": {"on_each_member's_sign": {"agree": 2, "disagree": 0}, "on_each_pair's_order": {"agree": 0, "disagree": 0, "too_close_to_tell": 1}, "mean_difference": 0.005, "mean_absolute_difference_as_percent_of_the_mean_size": 0.6, "mean_absolute_difference_in_changes_between_members_as_percent_of_their_mean_size": null}}}]}